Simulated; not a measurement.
{"material": "P-3m1 Cs₂PtC₂(11-20) on F-43m BeS(110)", "family": "junctions of semiconductors and insulators", "design": {"substrate": "BeS", "film": "Cs2PtC2", "fit": 1}, "method": "One abrupt interface between two stoichiometric slabs in vacuum, at 0 K, with the film strained to the substrate. Indices are on the axes of each space group's standard setting. Each crystal was relaxed beforehand in r²SCAN+rVV10 in VASP. The learned potential PET-MAD ranked its faces and endings, and with D3 chose the arrangement, and but for magnetic metals and some other magnets set the film's thinning and inner displacements and each slab's far face, which DFT holds as they are. r²SCAN+rVV10 in our DFT code (PAW, 480 eV, dipole correction) relaxed up to 6 Å on each side of the interface, and the same atoms of each slab alone, for up to three pairs of endings. The values are those of the pair with the highest work of separation less the cost of its two cuts, which is the potential's less what the bare slabs gain in DFT. Band edges are those of the unstrained bulk crystals in HSE06, plus any spin–orbit shift from r²SCAN in VASP, lined up by the atoms' potentials in each slab's middle, and followed to the interface along any field there.", "check_against_measurements": {"summary": "The valence offsets were compared with published measurements on 103 pairs, whatever face was measured, and the conduction offsets on 40, many of them derived from measured gaps. They were 0.91 and 0.93 eV off (root mean square). Half of the valence offsets were within 0.38 eV, but 19 missed by over 1 eV, and the worst by 3.9 eV. Sorted afterwards, those with a face that is said to be made neutral by a partly filled plane, or with a warning of a field, did no better than predicting no change, and those with a gap of over 6 eV were about 1.2 eV off. The work and the dipole are unchecked. About a fifth of the library was added after this comparison: most of its magnets, ordered alloys and semimetals, every crystal of over 24 atoms, and those with Pr, Nd or a noble gas.", "properties": {"valence offset": {"bar": "missed, with a mean error in a change of 0.92 eV, against a bar of 0.35 and 1.76 for predicting no change", "least_change_taken_as_resolved": "0.95 eV"}, "conduction offset": {"bar": "missed, with a mean error in a change of 0.70 eV, against a bar of 0.35 and 1.42 for predicting no change", "least_change_taken_as_resolved": "0.95 eV"}}}, "known_limit": "Our DFT code often warns that a k-mesh, which is shifted off Γ, lacks the crystal's symmetry. For 107 bulk crystals with that warning, the HSE06 gaps were within 0.1 eV of VASP's. Its effect on the slabs is untested.", "warnings": ["Nothing tests how far the two crystals would react in time, or whether this interface could be grown. Other faces, endings or oxygen contents can give very different values."], "substrate": {"formula": "BeS", "space_group": "F-43m", "lattice_lengths_A": [4.865, 4.865, 4.865], "face": "(110)", "cells_in_the_ending": 1, "outer_planes_before_relaxing": "BeS, BeS at 1.7 Å", "on_the_relaxed_bare_face": "each element's outermost atom lies at a depth of 0.0 Å for S and 0.5 Å for Be", "hse06_gap_eV": 4.08, "r2scan_rvv10_gap_without_spin_orbit_coupling_eV": 3.53, "spin_orbit_coupling_included": false, "bare_ionisation_energy_eV": 7.18, "bare_electron_affinity_eV": 3.1}, "film": {"formula": "Cs2PtC2", "space_group": "P-3m1", "lattice_lengths_A": [5.638, 5.638, 5.199], "face": "(11-20)", "cells_in_the_ending": 1, "outer_planes_before_relaxing": "Cs₂PtC₂, Cs₂PtC₂ at 2.8 Å", "on_the_relaxed_bare_face": "each element's outermost atom lies at a depth of 0.0 Å for Cs, 0.3 Å for C and 0.3 Å for Pt", "note": "The lattice lengths are the unstrained crystal's, and the bare levels the strained film's.", "hse06_gap_eV": 1.51, "r2scan_rvv10_gap_without_spin_orbit_coupling_eV": 1.31, "spin_orbit_coupling_included": true, "bare_ionisation_energy_eV": 2.68, "bare_electron_affinity_eV": 1.17}, "fit": "2 cells of Cs₂PtC₂(11-20) on 6 of BeS(110), with [1-100] along [001], in 100.4 Å² and 212 atoms; the film is strained by −0.4% and −0.8% in the plane and +0.5% along its normal", "values": {"valence_offset_eV": 2.47, "conduction_offset_eV": -0.09, "work_of_separation_J_per_m2": 0.44, "shortest_distance_across_A": 2.27, "interface_dipole_eV": -2.02, "alignment": "between types I and II, as the two conduction edges are nearly level"}, "standard_errors": {}, "definitions": {"valence_offset_eV": "The film's valence edge less the substrate's.", "conduction_offset_eV": "The film's conduction edge less the substrate's.", "work_of_separation_J_per_m2": "The energy to part the interface into two relaxed slabs, with the film still strained.", "shortest_distance_across_A": "The shortest distance between an atom of the substrate and one of the film.", "interface_dipole_eV": "How far joining raises the film's levels against the substrate's, from where a common vacuum level puts them."}, "search": ["the learned potential PET-MAD, with D3's dispersion, relaxed 32 placings, and has a work of separation of 0.54 J/m² for this one", "BeS ends, before relaxing and in one cell of its face, in BeS, BeS at 1.7 Å", "Cs₂PtC₂ ends, before relaxing and in one cell of its face, in Cs₂PtC₂, Cs₂PtC₂ at 2.8 Å"], "other_endings": [], "bonding": "shortest distance across 2.27 Å (Pt–Be, the film's atom first); contacts within 1.17 times their covalent radii and 0.7 Å of both atoms' shortest: Pt–Be 1.0 per nm² at 2.27 Å, Cs–S 6.0 per nm² at 3.26–3.58 Å, Cs–Be 3.0 per nm² at 3.80–3.93 Å", "structure": {"cell_A": [[0.0, 9.729, 0.0], [-10.32, 0.0, 0.0], [0.0, 0.0, 53.76]], "symbols": "Be S Be S Be S Be S Be S Be S Be S Be S Be S Be S Be S Be S Be S Be S Be S Be S Be S Be S Be S Be S Be S Be S Be S Be S Be S Be S Be S Be S Be S Be S Be S Be S Be S Be S Be S Be S Be S Be S Be S Be S Be S Be S Be S Be S Be S Be S Be S Be S Be S Be S Be S Be S Be S Be S Be S Be S Be S Be S Be S Be S Be S Be S Be S Be S Be S Be S Cs Cs Pt C C Cs Cs Pt C C Cs Cs Pt C C Cs Cs Pt C C Cs Cs Pt C C Cs Cs Pt C C Cs Cs Pt C C Cs Cs Pt C C Cs Cs Pt C C Cs Cs Pt C C Cs Cs Pt C C Cs Cs Pt C C Cs Cs Pt C C Cs Cs Pt C C Cs Cs Pt C C Cs Cs Pt C C", "substrate_atoms": 132, "positions_from_the_learned_potential_A": [[-6.88, 9.39, 7.26], [-5.16, 3.59, 6.76], [-5.16, 2.43, 8.51], [-6.88, 1.22, 8.57], [-6.88, 9.73, 10.3], [-5.16, 3.64, 10.27], [-5.16, 2.43, 11.99], [-6.88, 1.22, 11.99], [-6.88, 0.0, 13.71], [-5.16, 3.65, 13.71], [-5.16, 2.43, 15.43], [-6.88, 1.22, 15.43], [-6.88, 0.0, 17.15], [-5.16, 3.65, 17.15], [-5.16, 2.43, 18.87], [-6.88, 1.22, 18.87], [-6.87, 9.71, 20.53], [-5.16, 3.69, 20.57], [-5.15, 2.48, 22.27], [-6.88, 1.26, 22.22], [-6.88, 9.46, 23.49], [-5.18, 3.53, 24.03], [-6.88, 4.53, 7.26], [-5.16, 8.45, 6.76], [-5.16, 7.3, 8.51], [-6.88, 6.08, 8.57], [-6.88, 4.86, 10.3], [-5.16, 8.51, 10.27], [-5.16, 7.3, 11.99], [-6.88, 6.08, 11.99], [-6.88, 4.86, 13.71], [-5.16, 8.51, 13.71], [-5.16, 7.3, 15.43], [-6.88, 6.08, 15.43], [-6.88, 4.86, 17.15], [-5.16, 8.51, 17.15], [-5.16, 7.3, 18.87], [-6.88, 6.08, 18.87], [-6.87, 4.89, 20.57], [-5.15, 8.48, 20.63], [-5.12, 7.27, 22.39], [-6.87, 6.09, 22.36], [-6.87, 4.52, 23.67], [-5.16, 8.58, 24.14], [-3.44, 9.39, 7.26], [-1.72, 3.59, 6.76], [-1.72, 2.43, 8.51], [-3.44, 1.22, 8.57], [-3.44, 9.73, 10.3], [-1.72, 3.64, 10.27], [-1.72, 2.43, 11.99], [-3.44, 1.22, 11.99], [-3.44, 0.0, 13.71], [-1.72, 3.65, 13.71], [-1.72, 2.43, 15.43], [-3.44, 1.22, 15.43], [-3.44, 0.0, 17.15], [-1.72, 3.65, 17.15], [-1.72, 2.43, 18.87], [-3.44, 1.22, 18.87], [-3.44, 9.71, 20.53], [-1.73, 3.68, 20.59], [-1.74, 2.48, 22.3], [-3.45, 1.26, 22.22], [-3.45, 9.46, 23.49], [-1.7, 3.48, 24.1], [-3.44, 4.53, 7.26], [-1.72, 8.45, 6.76], [-1.72, 7.3, 8.51], [-3.44, 6.08, 8.57], [-3.44, 4.86, 10.3], [-1.72, 8.51, 10.27], [-1.72, 7.3, 11.99], [-3.44, 6.08, 11.99], [-3.44, 4.86, 13.71], [-1.72, 8.51, 13.71], [-1.72, 7.3, 15.43], [-3.44, 6.08, 15.43], [-3.44, 4.86, 17.15], [-1.72, 8.51, 17.15], [-1.72, 7.3, 18.87], [-3.44, 6.08, 18.87], [-3.44, 4.91, 20.64], [-1.72, 8.48, 20.61], [-1.76, 7.26, 22.34], [-3.44, 6.04, 22.5], [-3.43, 4.65, 24.33], [-1.71, 8.58, 24.03], [-0.0, 9.39, 7.26], [-8.6, 3.59, 6.76], [-8.6, 2.43, 8.51], [-10.32, 1.22, 8.57], [-10.32, 9.73, 10.3], [-8.6, 3.64, 10.27], [-8.6, 2.43, 11.99], [0.0, 1.22, 11.99], [-10.32, 0.0, 13.71], [-8.6, 3.65, 13.71], [-8.6, 2.43, 15.43], [-10.32, 1.22, 15.43], [-10.32, 0.0, 17.15], [-8.6, 3.65, 17.15], [-8.6, 2.43, 18.87], [-10.32, 1.22, 18.87], [-0.01, 9.71, 20.53], [-8.6, 3.68, 20.58], [-8.59, 2.47, 22.28], [-0.0, 1.27, 22.21], [-10.32, 9.45, 23.44], [-8.59, 3.55, 24.07], [-0.0, 4.53, 7.26], [-8.6, 8.45, 6.76], [-8.6, 7.3, 8.51], [-10.32, 6.08, 8.57], [-10.32, 4.86, 10.3], [-8.6, 8.51, 10.27], [-8.6, 7.3, 11.99], [0.0, 6.08, 11.99], [-10.32, 4.86, 13.71], [-8.6, 8.51, 13.71], [-8.6, 7.3, 15.43], [-10.32, 6.08, 15.43], [-10.32, 4.86, 17.15], [-8.6, 8.51, 17.15], [-8.6, 7.3, 18.87], [-10.32, 6.08, 18.87], [-0.01, 4.88, 20.57], [-8.6, 8.49, 20.61], [-8.61, 7.28, 22.33], [-0.01, 6.08, 22.36], [-0.02, 4.5, 23.68], [-8.61, 8.57, 24.06], [-6.74, 3.18, 47.0], [-5.04, 6.95, 46.98], [-3.32, 0.2, 46.51], [-6.54, 0.18, 46.51], [-5.27, 0.22, 46.51], [-7.07, 8.23, 43.88], [-4.83, 1.87, 43.87], [-3.33, 5.04, 44.25], [-6.54, 5.03, 44.22], [-5.27, 5.07, 44.22], [-7.1, 3.42, 41.17], [-4.83, 6.66, 41.17], [-3.37, 0.17, 41.17], [-6.58, 0.17, 41.17], [-5.32, 0.18, 41.17], [-7.1, 8.28, 38.33], [-4.83, 1.79, 38.33], [-3.37, 5.04, 38.34], [-6.58, 5.03, 38.33], [-5.32, 5.04, 38.34], [-7.1, 3.42, 35.5], [-4.83, 6.66, 35.5], [-3.37, 0.17, 35.5], [-6.58, 0.17, 35.5], [-5.32, 0.18, 35.5], [-7.1, 8.28, 32.67], [-4.83, 1.79, 32.67], [-3.37, 5.04, 32.67], [-6.58, 5.03, 32.67], [-5.32, 5.04, 32.67], [-7.16, 3.3, 29.91], [-4.86, 6.56, 29.78], [-3.4, 0.18, 29.89], [-6.61, 0.08, 29.81], [-5.35, 0.09, 29.86], [-7.14, 7.97, 26.99], [-5.1, 1.8, 26.85], [-3.44, 5.02, 26.71], [-6.63, 4.91, 27.21], [-5.39, 4.99, 26.95], [-1.58, 3.18, 47.0], [-10.2, 6.95, 46.98], [-8.48, 0.2, 46.51], [-1.38, 0.18, 46.51], [-0.11, 0.22, 46.51], [-1.91, 8.23, 43.88], [-9.99, 1.87, 43.87], [-8.49, 5.04, 44.25], [-1.38, 5.03, 44.22], [-0.11, 5.07, 44.22], [-1.94, 3.42, 41.17], [-9.99, 6.66, 41.17], [-8.53, 0.17, 41.17], [-1.42, 0.17, 41.17], [-0.16, 0.18, 41.17], [-1.94, 8.28, 38.33], [-9.99, 1.79, 38.33], [-8.53, 5.04, 38.34], [-1.42, 5.03, 38.33], [-0.16, 5.04, 38.34], [-1.94, 3.42, 35.5], [-9.99, 6.66, 35.5], [-8.53, 0.17, 35.5], [-1.42, 0.17, 35.5], [-0.16, 0.18, 35.5], [-1.94, 8.28, 32.67], [-9.99, 1.79, 32.67], [-8.53, 5.04, 32.67], [-1.42, 5.03, 32.67], [-0.16, 5.04, 32.67], [-1.92, 3.45, 29.73], [-9.93, 6.71, 29.92], [-8.56, 0.17, 29.77], [-1.45, 0.25, 29.87], [-0.19, 0.26, 29.8], [-2.01, 8.08, 27.23], [-10.18, 1.89, 26.6], [-8.6, 4.95, 27.35], [-1.49, 5.03, 26.93], [-0.25, 5.03, 27.2]], "relaxed_positions_A": [[-6.88, 9.39, 7.26], [-5.16, 3.59, 6.76], [-5.16, 2.43, 8.51], [-6.88, 1.22, 8.57], [-6.88, 9.73, 10.3], [-5.16, 3.64, 10.27], [-5.16, 2.43, 11.99], [-6.88, 1.22, 11.99], [-6.88, 0.0, 13.71], [-5.16, 3.65, 13.71], [-5.16, 2.43, 15.43], [-6.88, 1.22, 15.43], [-6.88, 0.0, 17.15], [-5.16, 3.65, 17.15], [-5.16, 2.43, 18.87], [-6.88, 1.22, 18.87], [-6.88, 9.7, 20.55], [-5.16, 3.67, 20.57], [-5.14, 2.46, 22.29], [-6.87, 1.24, 22.22], [-6.87, 9.47, 23.54], [-5.16, 3.49, 24.04], [-6.88, 4.53, 7.26], [-5.16, 8.45, 6.76], [-5.16, 7.3, 8.51], [-6.88, 6.08, 8.57], [-6.88, 4.86, 10.3], [-5.16, 8.51, 10.27], [-5.16, 7.3, 11.99], [-6.88, 6.08, 11.99], [-6.88, 4.86, 13.71], [-5.16, 8.51, 13.71], [-5.16, 7.3, 15.43], [-6.88, 6.08, 15.43], [-6.88, 4.86, 17.15], [-5.16, 8.51, 17.15], [-5.16, 7.3, 18.87], [-6.88, 6.08, 18.87], [-6.87, 4.88, 20.61], [-5.16, 8.47, 20.62], [-5.12, 7.25, 22.41], [-6.87, 6.06, 22.41], [-6.86, 4.54, 23.86], [-5.16, 8.58, 24.14], [-3.44, 9.39, 7.26], [-1.72, 3.59, 6.76], [-1.72, 2.43, 8.51], [-3.44, 1.22, 8.57], [-3.44, 9.73, 10.3], [-1.72, 3.64, 10.27], [-1.72, 2.43, 11.99], [-3.44, 1.22, 11.99], [-3.44, 0.0, 13.71], [-1.72, 3.65, 13.71], [-1.72, 2.43, 15.43], [-3.44, 1.22, 15.43], [-3.44, 0.0, 17.15], [-1.72, 3.65, 17.15], [-1.72, 2.43, 18.87], [-3.44, 1.22, 18.87], [-3.44, 9.69, 20.54], [-1.73, 3.67, 20.59], [-1.73, 2.46, 22.31], [-3.44, 1.24, 22.21], [-3.45, 9.47, 23.53], [-1.7, 3.44, 24.1], [-3.44, 4.53, 7.26], [-1.72, 8.45, 6.76], [-1.72, 7.3, 8.51], [-3.44, 6.08, 8.57], [-3.44, 4.86, 10.3], [-1.72, 8.51, 10.27], [-1.72, 7.3, 11.99], [-3.44, 6.08, 11.99], [-3.44, 4.86, 13.71], [-1.72, 8.51, 13.71], [-1.72, 7.3, 15.43], [-3.44, 6.08, 15.43], [-3.44, 4.86, 17.15], [-1.72, 8.51, 17.15], [-1.72, 7.3, 18.87], [-3.44, 6.08, 18.87], [-3.44, 4.91, 20.67], [-1.72, 8.47, 20.6], [-1.76, 7.24, 22.36], [-3.44, 6.03, 22.48], [-3.43, 4.58, 24.49], [-1.71, 8.57, 24.02], [-0.0, 9.39, 7.26], [-8.6, 3.59, 6.76], [-8.6, 2.43, 8.51], [-10.32, 1.22, 8.57], [-10.32, 9.73, 10.3], [-8.6, 3.64, 10.27], [-8.6, 2.43, 11.99], [0.0, 1.22, 11.99], [-10.32, 0.0, 13.71], [-8.6, 3.65, 13.71], [-8.6, 2.43, 15.43], [-10.32, 1.22, 15.43], [-10.32, 0.0, 17.15], [-8.6, 3.65, 17.15], [-8.6, 2.43, 18.87], [-10.32, 1.22, 18.87], [-0.0, 9.7, 20.54], [-8.6, 3.67, 20.58], [-8.59, 2.45, 22.3], [0.0, 1.25, 22.21], [-10.32, 9.47, 23.5], [-8.59, 3.51, 24.08], [-0.0, 4.53, 7.26], [-8.6, 8.45, 6.76], [-8.6, 7.3, 8.51], [-10.32, 6.08, 8.57], [-10.32, 4.86, 10.3], [-8.6, 8.51, 10.27], [-8.6, 7.3, 11.99], [0.0, 6.08, 11.99], [-10.32, 4.86, 13.71], [-8.6, 8.51, 13.71], [-8.6, 7.3, 15.43], [-10.32, 6.08, 15.43], [-10.32, 4.86, 17.15], [-8.6, 8.51, 17.15], [-8.6, 7.3, 18.87], [-10.32, 6.08, 18.87], [-0.0, 4.87, 20.61], [-8.6, 8.47, 20.61], [-8.6, 7.25, 22.38], [-0.01, 6.05, 22.4], [-0.02, 4.52, 23.85], [-8.61, 8.56, 24.08], [-6.75, 3.21, 46.95], [-5.05, 6.98, 46.94], [-3.33, 0.24, 46.47], [-6.54, 0.21, 46.47], [-5.28, 0.26, 46.47], [-7.08, 8.27, 43.84], [-4.84, 1.9, 43.83], [-3.33, 5.08, 44.21], [-6.54, 5.06, 44.18], [-5.28, 5.1, 44.18], [-7.11, 3.45, 41.13], [-4.83, 6.69, 41.13], [-3.38, 0.21, 41.13], [-6.58, 0.2, 41.13], [-5.33, 0.21, 41.13], [-7.11, 8.31, 38.29], [-4.83, 1.82, 38.29], [-3.38, 5.07, 38.3], [-6.58, 5.07, 38.29], [-5.33, 5.07, 38.3], [-7.11, 3.45, 35.46], [-4.83, 6.69, 35.46], [-3.38, 0.21, 35.46], [-6.58, 0.2, 35.46], [-5.33, 0.21, 35.46], [-7.11, 8.31, 32.63], [-4.83, 1.82, 32.63], [-3.38, 5.07, 32.63], [-6.58, 5.07, 32.63], [-5.33, 5.07, 32.63], [-7.19, 3.38, 29.87], [-4.86, 6.62, 29.81], [-3.45, 0.22, 29.84], [-6.66, 0.14, 29.77], [-5.39, 0.15, 29.81], [-7.08, 8.04, 27.05], [-5.06, 1.86, 26.96], [-3.46, 5.09, 26.7], [-6.66, 4.98, 27.05], [-5.41, 5.07, 26.87], [-1.59, 3.21, 46.95], [-10.21, 6.98, 46.94], [-8.49, 0.24, 46.47], [-1.38, 0.21, 46.47], [-0.12, 0.26, 46.47], [-1.92, 8.27, 43.84], [-10.0, 1.9, 43.83], [-8.49, 5.08, 44.21], [-1.38, 5.06, 44.18], [-0.12, 5.1, 44.18], [-1.95, 3.45, 41.13], [-9.99, 6.69, 41.13], [-8.54, 0.21, 41.13], [-1.42, 0.2, 41.13], [-0.17, 0.21, 41.13], [-1.95, 8.31, 38.29], [-9.99, 1.82, 38.29], [-8.54, 5.07, 38.3], [-1.42, 5.07, 38.29], [-0.17, 5.07, 38.3], [-1.95, 3.45, 35.46], [-9.99, 6.69, 35.46], [-8.54, 0.21, 35.46], [-1.42, 0.2, 35.46], [-0.17, 0.21, 35.46], [-1.95, 8.31, 32.63], [-9.99, 1.82, 32.63], [-8.54, 5.07, 32.63], [-1.42, 5.07, 32.63], [-0.17, 5.07, 32.63], [-1.9, 3.48, 29.75], [-9.91, 6.71, 29.89], [-8.61, 0.2, 29.74], [-1.5, 0.27, 29.82], [-0.23, 0.27, 29.76], [-1.94, 8.13, 27.24], [-10.14, 1.93, 26.75], [-8.62, 5.02, 27.17], [-1.5, 5.08, 26.86], [-0.25, 5.1, 27.05]], "largest_force_eV_per_A": 0.044}, "run_times": ["structure search with the learned potential PET-MAD and D3 (212 atoms): 663 s on 16 vCPUs (AMD EPYC).", "r²SCAN+rVV10 potentials and edges of a bulk crystal in our DFT code, 2 runs (2 to 5 atoms): 4 to 6 s each on 16 vCPUs (AMD EPYC).", "HSE06 band edges of a bulk crystal in our DFT code, 2 runs (2 to 5 atoms): 6 to 8 s each on 16 vCPUs (AMD EPYC).", "r²SCAN+rVV10 relaxation of a slab in our DFT code, 3 runs (80 to 212 atoms): 83 to 906 s each on 16 vCPUs (AMD EPYC, Intel Xeon).", "r²SCAN+rVV10 single point of a slab in our DFT code, 3 runs (80 to 212 atoms): 37 to 302 s each on 16 vCPUs (AMD EPYC, Intel Xeon)."]}